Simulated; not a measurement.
{"property": "cleavage with guests", "host": "NiAl", "host_structure": "B2", "plane": "(1 1 0)", "guest": "Sc on Ni sites", "coverage": "2.16 per nm², which is 1 in 4 of the plane's own cells", "series": ["The cleavage of B2 NiAl on (1 1 0), with guests on Ni sites, 1 in 4 cells", "The cleavage of B2 NiAl on (1 1 0), with Sc on Ni sites"], "definition": "The guests lie in an ordered sheet at the cut. The work of separation is the energy to part the crystal at a cut, per unit area, and so is the sum of the two new faces' energies. The rigid one moves the two sides apart with no atom relaxed, and the traction is its slope with the opening. The relaxed work's change for each guest is the guest's energy on the new face less that in the crystal, which is the segregation energy in Rice and Wang's theory of embrittlement. A negative one weakens the crystal. The number of guests is fixed, as in a fast fracture, and every cell is neutral. The relaxed work takes them from their lowest form in the crystal to their lowest on a face, and the rigid one parts the crystal as it has relaxed around them. The rigid values are those of one cut. The cut one layer further along, or one that leaves the guests on the other half, can be weaker. Other defects of the same atoms in the crystal, such as an interstitial guest beside a vacancy, weren't searched, and may be lower. The z axis is the plane's normal, so a slab's upper face is (1 1 0).", "method": "r²SCAN in VASP 6.6.1 (a patched build), on 56 sites that are 14.2 Å thick, in a cell of 7.01 × 7.01 Å at 71°, with about 12.5 Å of vacuum once they're apart. The learned potential PET-MAD ranked the plane's cuts, of which r²SCAN's lowest was taken, and searched the clean faces for a reconstruction in this cell. It then relaxed the guest from the faces' outermost Ni sites, and from each sort of Ni site in the crystal, in 22 relaxations. r²SCAN relaxed the lowest forms, and every value and structure here is DFT's. In the crystal the plane's lattice and the cell's lean were held, and its height relaxed on the coarser mesh, so the traction at no opening isn't quite zero. Moments were tried with the guest in the crystal and on a face. In the guest's relaxations, the host's own atoms were given moments only on a face whose clean form has some. Proposed forms in which a layer peels off were left out, since in a metastable crystal they begin another phase. So were clean faces on which the search's heat or hard shakes had put an atom on another element's site, or sunk one metal below another, which takes diffusion. The slab's middle, with 8 of its atoms, was held as in the crystal. The rest was relaxed on 15 k-points, and the energy is on 36 k-points, with Methfessel–Paxton smearing of 0.2 eV and, where its faces differ, a dipole correction. A relaxation had that only if the slab has a gap and its two vacuum levels differ by over 1 eV. The closed cell has the same points in the plane, and its cut was opened by lengthening its third vector, with fewer points along that as it opens, which can move the curve's tail by up to 3% of the work. All values are from plane waves to 600 eV and the PAW datasets Ni_sv_GW, Al and Sc_sv_GW. Stresses were corrected for the basis's Pulay stress. Moments, parallel on each face, were tried on any d elements among the atoms that lose bonds. A magnetic state is given if it's over 4 meV lower, so where moments are just setting in, a traction can be too high by a few per cent of the peak. PBEsol, RPBE and r²SCAN+rVV10 repeated the key energies, and the traction at r²SCAN's peak, as single points on its structures, strained to their own lattices, but for r²SCAN+rVV10, which is on r²SCAN's. The other functionals had the starting moments of r²SCAN's magnetic states, and tried no others. Bader's charges are from critic2. Neighbours are listed out to 3.02 Å, or to 1.22 times the nearest one's distance if that is more, and gaps are those on the k-mesh. There is no spin–orbit coupling, zero-point motion or temperature.", "known_errors": "Values of this sort haven't been checked against measurements. In a few tests, a finer k-mesh, a thicker slab or single points in a second code, our DFT code, moved a guest's change in the relaxed work by about 0.01 eV, or under 1% of its cell's work. A harder search of 9 random cases moved none by over 0.01 eV. Those forms are included, but a face, or a guest on a site, may have a lower one too. The changes in the rigid work and the traction depend far more on the guest's form, and on how it lies to the cut: with N in AlN, two equally low forms give the first as 0.0 and −1.0 eV. ", "change_in_the_relaxed_work_eV_per_guest": {"r2SCAN": -2.02, "PBEsol": -1.86, "RPBE": -1.72, "r2SCAN+rVV10": -2.05}, "agreement_on_that_change": "The methods agree on the sign. They span 0.33 eV, or 17% of their mean size.", "change_in_the_relaxed_work_percent": {"r2SCAN": -19.7, "PBEsol": -17.8, "RPBE": -19.9, "r2SCAN+rVV10": -17.6}, "change_in_the_rigid_work_eV_per_guest": {"r2SCAN": -0.87, "PBEsol": -0.81, "RPBE": -0.75, "r2SCAN+rVV10": -0.9}, "change_in_the_peak_traction_percent": {"r2SCAN": -6.7, "PBEsol": -6.8, "RPBE": -6.1, "r2SCAN+rVV10": -6.3}, "agreement_on_the_traction's_change": "The methods agree on the sign. They span 0.7 percentage points, or 11% of their mean size.", "relaxed_work_of_separation_J_per_m2": {"with_guests": {"r2SCAN": 2.85, "PBEsol": 2.98, "RPBE": 2.3, "r2SCAN+rVV10": 3.32}, "clean": {"r2SCAN": 3.55, "PBEsol": 3.62, "RPBE": 2.88, "r2SCAN+rVV10": 4.03}}, "peak_traction_GPa": {"with_guests": {"r2SCAN": 26.1, "PBEsol": 25.2, "RPBE": 21.5, "r2SCAN+rVV10": 27.2}, "clean": {"r2SCAN": 28.0, "PBEsol": 27.0, "RPBE": 22.9, "r2SCAN+rVV10": 29.0}}, "cut": {"bonds_broken_in_the_cell": "16 Ni–Al of 2.48 Å, 8 Ni–Ni of 2.86 Å, 8 Al–Al of 2.86 Å", "outermost_atoms": "4 Ni + 4 Al on both faces", "gap_between_its_atomic_planes_ang": 2.02}, "perfect_crystal_r2SCAN": {"space_group": "Pm-3m (221)", "conventional_cell_to_which_the_indices_refer": {"a_ang": 2.86}, "atoms": [{"element": "Ni", "neighbours_ang": "8 Al at 2.477, 6 Ni at 2.860", "bader_charge_e": -1.86}, {"element": "Al", "neighbours_ang": "8 Ni at 2.477, 6 Al at 2.860", "bader_charge_e": 1.86}]}, "guest_in_the_crystal_r2SCAN": {"distance_from_the_cut's_middle_ang": 1.04, "neighbours_ang": "4 Al at 2.665, 4 Al at 2.686, 2 Ni at 2.695, 4 Ni at 2.834", "bader_charge_e": 1.27, "expansion_along_the_normal_ang": 0.16, "starts_on_the_coarser_mesh": [{"start": "one of the search's", "ended": "as the one given"}], "structure": {"cell_ang": [[5.721, -4.045, 0.0], [5.721, 4.045, 0.0], [0.0, -2.023, 14.323]], "atoms_ang": ["Ni 0.000 1.991 0.992", "Al -1.509 0.002 1.199", "Ni 0.000 4.049 3.060", "Al -1.425 2.026 3.094", "Ni 0.000 6.077 5.116", "Al -1.415 4.043 5.128", "Ni 0.000 8.081 7.160", "Al -1.435 6.071 7.145", "Ni 0.000 10.110 9.217", "Al -1.431 8.098 9.184", "Ni 0.000 12.168 11.285", "Al -1.423 10.114 11.222", "Al -1.513 11.964 13.300", "Ni 2.861 2.024 1.043", "Al 1.509 0.002 1.199", "Ni 2.830 4.043 3.133", "Al 1.425 2.026 3.094", "Ni 2.865 6.064 5.134", "Al 1.415 4.043 5.128", "Ni 2.865 8.095 7.143", "Al 1.435 6.071 7.145", "Ni 2.830 10.115 9.144", "Al 1.431 8.098 9.184", "Ni 2.861 12.134 11.234", "Al 1.423 10.114 11.222", "Ni 2.695 14.158 13.300", "Al 1.513 11.964 13.300", "Ni 5.721 2.054 0.996", "Al 4.298 -0.001 1.055", "Ni 5.721 4.036 3.129", "Al 4.289 2.015 3.093", "Ni 5.721 6.051 5.130", "Al 4.286 4.042 5.132", "Ni 5.721 8.107 7.147", "Al 4.306 6.071 7.149", "Ni 5.721 10.122 9.148", "Al 4.296 8.087 9.183", "Ni 5.721 12.104 11.281", "Al 4.211 10.111 11.078", "Ni 5.721 14.158 13.300", "Al 4.208 12.307 13.300", "Ni 8.580 2.024 1.043", "Al 7.144 -0.001 1.055", "Ni 8.612 4.043 3.133", "Al 7.152 2.015 3.093", "Ni 8.577 6.064 5.134", "Al 7.156 4.042 5.132", "Ni 8.577 8.095 7.143", "Al 7.136 6.071 7.149", "Ni 8.612 10.115 9.144", "Al 7.146 8.087 9.183", "Ni 8.580 12.134 11.234", "Al 7.230 10.111 11.078", "Ni 8.747 14.158 13.300", "Al 7.234 12.307 13.300", "Sc 0.000 14.158 13.300"]}}, "guest_on_a_face_r2SCAN": {"face": "upper", "height_over_the_host's_outermost_atom_ang": 0.72, "neighbours_ang": "2 Ni at 2.755, 4 Al at 2.779, 2 Al at 3.085", "bader_charge_e": 1.35, "work_function_eV": {"upper_face": 3.87, "lower_face": 4.84}, "starts_on_the_coarser_mesh": [{"start": "one of the search's", "ended": "as the one given"}], "structure": {"cell_ang": [[5.721, -4.045, 0.0], [5.721, 4.045, 0.0], [0.0, 0.0, 24.6]], "atoms_ang": ["Ni 0.000 2.022 6.355", "Al -1.430 -0.001 6.176", "Ni 0.000 4.046 8.295", "Al -1.429 2.022 8.261", "Ni 0.000 6.067 10.278", "Al -1.430 4.045 10.299", "Ni 0.000 8.090 12.318", "Al -1.430 6.067 12.318", "Ni 0.000 10.112 14.363", "Al -1.425 8.095 14.338", "Ni 0.000 12.104 16.373", "Al -1.466 10.112 16.372", "Al -1.528 11.953 18.429", "Ni 2.858 2.022 6.355", "Al 1.429 -0.001 6.176", "Ni 2.860 4.045 8.295", "Al 1.429 2.022 8.261", "Ni 2.861 6.067 10.276", "Al 1.430 4.045 10.299", "Ni 2.860 8.090 12.318", "Al 1.430 6.067 12.318", "Ni 2.882 10.112 14.351", "Al 1.424 8.095 14.338", "Ni 2.860 12.135 16.315", "Al 1.466 10.112 16.372", "Ni 2.633 14.158 18.343", "Al 1.528 11.953 18.429", "Ni 5.721 2.022 6.355", "Al 4.291 0.000 6.176", "Ni 5.721 4.043 8.295", "Al 4.290 2.022 8.261", "Ni 5.721 6.067 10.278", "Al 4.291 4.044 10.299", "Ni 5.721 8.090 12.318", "Al 4.290 6.067 12.318", "Ni 5.721 10.112 14.348", "Al 4.296 8.085 14.338", "Ni 5.721 12.166 16.373", "Al 4.341 10.112 16.393", "Ni 5.721 14.158 18.293", "Al 4.192 12.317 18.429", "Ni 8.584 2.022 6.355", "Al 7.150 0.000 6.176", "Ni 8.581 4.045 8.295", "Al 7.152 2.022 8.261", "Ni 8.580 6.067 10.276", "Al 7.150 4.044 10.299", "Ni 8.581 8.090 12.318", "Al 7.151 6.067 12.318", "Ni 8.559 10.112 14.351", "Al 7.145 8.085 14.338", "Ni 8.581 12.135 16.315", "Al 7.100 10.112 16.393", "Ni 8.809 14.158 18.343", "Al 7.249 12.317 18.429", "Sc 0.000 14.158 19.152"]}}, "clean_slab_r2SCAN": {"work_function_eV": 4.87, "largest_move_from_the_crystal's_sites_ang": 0.11}, "rigid_opening_with_guests_r2SCAN": {"columns": ["opening_ang", "energy_J_per_m2", "traction_GPa"], "rows": ["0 | 0.0 | -0.27", "0.25 | 0.291 | 20.3", "0.45 | 0.761 | 25.7", "0.54 | 0.995 | 26.1", "0.65 | 1.28 | 25.6", "0.9 | 1.881 | 21.9", "1.4 | 2.71 | 11.3", "2.2 | 3.209 | 3.28", "apart | 3.442 | –"]}, "rigid_opening_clean_r2SCAN": {"columns": ["opening_ang", "energy_J_per_m2", "traction_GPa"], "rows": ["0 | 0.0 | 0.17", "0.25 | 0.322 | 21.9", "0.45 | 0.831 | 27.7", "0.52 | 1.025 | 28.0", "0.65 | 1.386 | 27.3", "0.9 | 2.027 | 23.4", "1.4 | 2.935 | 13.7", "2.2 | 3.5 | 3.41", "apart | 3.744 | –"]}, "run_times": ["r²SCAN relaxation of the crystal, in VASP (2 atoms): 230 s on 16 vCPUs (AMD EPYC).", "a search of cuts and their faces on the learned potential PET-MAD (14 atoms): 77 s on 16 vCPUs (AMD EPYC).", "r²SCAN relaxation of a slab, in VASP (14 atoms): 1,736 s on 16 vCPUs (AMD EPYC).", "r²SCAN trial of moments, in VASP (14 atoms): 523 s on 16 vCPUs (AMD EPYC).", "r²SCAN relaxation of a slab, from a shake, in VASP (14 atoms): 1,610 s on 16 vCPUs (AMD EPYC).", "a search of faces in a wider cell on the learned potential PET-MAD (56 atoms): 253 s on 16 vCPUs (Intel Xeon).", "r²SCAN relaxation of a slab, in VASP, 3 runs (56 atoms): 1,291 to 4,343 s each on 32 vCPUs (AMD EPYC).", "r²SCAN trial of moments, in VASP, 3 runs (56 atoms): 3,537 to 5,514 s each on 32 vCPUs (AMD EPYC, Intel Xeon).", "r²SCAN relaxation of a slab, from a shake, in VASP (56 atoms): 6,139 s on 32 vCPUs (AMD EPYC).", "a search of a guest's sites on the learned potential PET-MAD (56 atoms): 197 s on 16 vCPUs (AMD EPYC).", "r²SCAN single point of the closed cell, in VASP, 3 runs (56 atoms): 1,421 to 3,514 s each on 32 vCPUs (AMD EPYC).", "r²SCAN single point of a slab, in VASP, 4 runs (56 atoms): 3,327 to 12,152 s each on 32 vCPUs (AMD EPYC, Intel Xeon).", "r²SCAN single point of a partly opened cut, in VASP, 14 runs (56 atoms): 2,170 to 10,158 s each on 32 vCPUs (AMD EPYC, Intel Xeon).", "PBEsol relaxation of the crystal, in VASP (2 atoms): 21 s on 16 vCPUs (AMD EPYC).", "PBEsol single point of the closed cell, in VASP, 2 runs (56 atoms): 2,598 to 3,093 s each on 32 vCPUs (AMD EPYC, Intel Xeon).", "PBEsol single point of a slab, in VASP, 4 runs (56 atoms): 1,531 to 3,688 s each on 32 vCPUs (AMD EPYC).", "PBEsol single point of a partly opened cut, in VASP, 2 runs (56 atoms): 1,914 to 2,022 s each on 32 vCPUs (AMD EPYC).", "RPBE relaxation of the crystal, in VASP (2 atoms): 35 s on 16 vCPUs (AMD EPYC).", "RPBE single point of the closed cell, in VASP, 2 runs (56 atoms): 1,835 to 2,819 s each on 32 vCPUs (AMD EPYC).", "RPBE single point of a slab, in VASP, 4 runs (56 atoms): 2,106 to 4,074 s each on 32 vCPUs (AMD EPYC).", "RPBE single point of a partly opened cut, in VASP, 2 runs (56 atoms): 2,249 s each on 32 vCPUs (AMD EPYC).", "r²SCAN+rVV10 single point of the closed cell, in VASP, 2 runs (56 atoms): 1,613 to 4,035 s each on 32 vCPUs (AMD EPYC).", "r²SCAN+rVV10 single point of a slab, in VASP, 4 runs (56 atoms): 2,456 to 4,952 s each on 32 vCPUs (AMD EPYC, Intel Xeon).", "r²SCAN+rVV10 single point of a partly opened cut, in VASP, 2 runs (56 atoms): 2,231 to 4,343 s each on 32 vCPUs (AMD EPYC).", "r²SCAN relaxation of the crystal with its guest, in VASP (56 atoms): 4,168 s on 32 vCPUs (AMD EPYC)."]}